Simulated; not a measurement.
{"property": "local vibrational modes of a defect", "host": "β-Si₃N₄", "formula": "Si3N4", "defect": "Ge on a site of Si paired with O on a site of N", "symbol": "Ge_Si–O_N", "charge": "-1", "space_group_of_the_host": "P6_3/m", "series": ["Local modes of O on a site of N paired with another defect, in β-Si₃N₄", "Local modes of Ge_Si–O_N in β-Si₃N₄, by charge", "Local modes of Ge_Si–O_N(-1) across hosts"], "method": "Every value is calculated by DFT, and not measured, in the plane-wave PAW program VASP 6.6.1, and is in the meta-GGA r²SCAN unless it's under another method's name. The cell has 84 sites, on the lattice of r²SCAN in our DFT code, with one mean-value k-point, a cutoff of 500 eV and the PAW files Ge_d, N_GW_new, O_GW_new and Si. Its charge has a uniform background, and its forces no correction for that. Each run began with a rough one in PBEsol, from neutral atoms, whose mismatch in charge can set off a BRMIX warning there. The form and spin that it starts from were the lowest at this charge in HSE06, in a search of many sites, shapes and spins in our DFT code, on an earlier build, in which this charge is stable for some Fermi levels. That leaves out states whose carrier spreads into the host's bands. Such a search misses a lower form in about 4% of cases. r²SCAN relaxed that start, and moved the light atom (O#1) by ±0.02 Å along three axes. The other force constants began as the perfect supercell's in r²SCAN, with guessed springs for new bonds. Those that a local mode needs were then calculated, by further moves along it, until at least 95% of it lay along calculated moves. That analysis is by our own code. To compare methods, the screened hybrid HSE06 and the GGAs PBEsol and RPBE were each set to relax the defect in that cell, and to move one light atom there along its stiffest axis. All keep that one lattice. Each method's own would change its values. There is no dispersion term, spin–orbit coupling, temperature or zero-point expansion of the lattice.", "lab_check": "For modes of heavier atoms, r²SCAN passed a check against 45 measured lines in semiconductors, with none in an oxide. It found no mode for one. Its harmonic values of the rest were 2.0% off on average and 9% at worst, and its changes between defects in one host were 8% off, with the right sign in 269 of the 270 that were over 3%. HSE06 was about 2% off, and PBEsol and RPBE 3 to 4% too low. Over both H and heavier atoms, 45 isotope shifts were 4.6% off. Most of the measured lines were read in abstracts, reviews and tables, and no mode in a gap of the host's bands was among them.", "known_error": "In 95 defects in oxides, nitrides and other crystals with wide gaps, a cell of about twice this size changed local modes by 0.5% on average and 2.6% at most, but for one that relaxed otherwise. A 2×2×2 k-mesh changed those of about 120 defects by 0.2% on average and 3% at most. Harder PAW files at 950 eV changed 115 defects' modes by 0.5% on average and 7% at most. Moving every atom changed three defects' by at most 0.2%. A mode near a band's edge can count as local in one cell and not in another, and one can be missed if it's weakly localised, above all in a gap, or if it lies mostly on a displaced neighbour. Under 1,000 cm⁻¹ HSE06's values, which come from its forces, are now and then rough. ", "definitions": "A local mode here lies outside the perfect crystal's phonon bands (over 1% above their top, or in a gap and 2.5% clear of them), and has at least 30% of its kinetic energy on the light atoms and their neighbours. The defect's other atoms may have modes of their own, which are given apart, and only where they were calculated and lie over 2% above the bands. The point group is that of the atoms within about 3 Å of the defect, to 0.05 Å. Modes that it makes degenerate are given as one, at their mean, since the cell's shape and its k-points can split them, and can lower the point group too. Wavenumbers are harmonic unless they're called anharmonic, and are for each element's commonest isotope. Whether a mode shows in infrared absorption or Raman scattering isn't calculated. A light atom's force constants and own wavenumbers are with every other atom held, along its three principal axes, and aren't lines of a spectrum. Its quartiles are those of the wavenumbers among which its kinetic energy along that axis is shared once all atoms move. Inside the host's bands these are rough, since they rest mostly on the perfect crystal's force constants, and are no sharp lines. A small v is a vacancy.", "structure_in_r²SCAN": {"shape": "One O lies on a 3-fold site of N, with 2 Si at 1.64 Å. One Ge lies between the sites, with 3 N at 1.95 to 2.01 Å. A 4-fold site of Si is empty, 1.93 Å from the O and 1.65 Å from the Ge. Those two atoms are 3.57 Å apart.", "point_group": "Cs", "atoms_Å": {"O#1": "0.000 0.000 0.000", "Si#2": "0.361 1.595 -0.002", "Si#3": "-1.433 -0.790 -0.005", "Ge#4": "3.012 -1.909 -0.004"}, "largest_force_left_eV/Å": 0.007}, "electrons_in_r²SCAN": {"net_spin_μB": 0, "least_gap_within_one_spin_at_the_k_point_eV": 3.94, "energies_of_other_net_spins_above_it_unrelaxed_eV": {"2 μB": 3.45}}, "top_of_the_host's_phonon_bands_in_r²SCAN": "1121 cm⁻¹, from the force constants of a perfect cell of 168 sites. Those lack the long-range field of the longest longitudinal optical waves, which may lie higher, or in a gap. Without that field a gap among the optical bands can also close, and a mode in it then isn't listed.", "local_modes": "In r²SCAN none was found about O#1, whose motion is shared among the host's own modes, or only weakly localised.", "light_atoms_in_r²SCAN": [{"atom": "O#1", "neighbours_Å": {"Si#2": 1.635, "Si#3": 1.637}, "angle_between_them_°": 132, "principal_axes": [{"axis": "-0.61 -0.79 0.00", "force_constant_eV/Å²": 47.0, "own_wavenumber_cm⁻¹": 894, "quartiles_cm⁻¹": [930, 960, 1040]}, {"axis": "-0.79 0.61 -0.01", "force_constant_eV/Å²": 16.1, "own_wavenumber_cm⁻¹": 523, "quartiles_cm⁻¹": [290, 470, 670]}, {"axis": "-0.01 0.00 1.00", "force_constant_eV/Å²": 7.41, "own_wavenumber_cm⁻¹": 355, "quartiles_cm⁻¹": [270, 320, 370]}]}], "own_wavenumber_of_O#1_along_its_stiffest_axis": {"by_method_cm⁻¹": {"r²SCAN": 894, "HSE06": 899, "PBEsol": 876, "RPBE": 872}, "methods'_range_as_%_of_their_mean": 3.1}, "bonds_by_method_Å": {"mean from O#1 to Si#2 and Si#3": {"r²SCAN": 1.636, "HSE06": 1.634, "PBEsol": 1.642, "RPBE": 1.645}}, "host_crystal": {"primitive_cell_Å": ["0.0000 0.0000 -2.9061", "3.8027 -6.5865 0.0000", "-7.6055 0.0000 0.0000"], "supercell_matrices": {"84 sites": [[2, 1, 0], [2, -1, -1], [-2, 0, -1]]}}, "run_times": ["r²SCAN relaxation, force constants and local modes, in VASP, in the small cell (84 atoms): 1,309 s on 16 vCPUs (AMD EPYC).", "HSE06 relaxation and displacements, in VASP, in the small cell (84 atoms): 1,038 s on 16 vCPUs (AMD EPYC).", "PBEsol relaxation and displacements, in VASP, in the small cell (84 atoms): 169 s on 16 vCPUs (Intel Xeon).", "RPBE relaxation and displacements, in VASP, in the small cell (84 atoms): 152 s on 16 vCPUs (AMD EPYC).", "r²SCAN single point at another spin, in VASP, in the small cell (84 atoms): 80 s on 16 vCPUs (AMD EPYC)."]}